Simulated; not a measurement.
{"material": "Pm-3m CsPbF₃(100) on I4/mmm Ca₂ZnN₂(001)", "family": "junctions of semiconductors and insulators", "design": {"substrate": "Ca2ZnN2", "film": "CsPbF3", "fit": 1}, "method": "One abrupt interface between two stoichiometric slabs in vacuum, at 0 K, with the film strained to the substrate. Indices are on the axes of each space group's standard setting. Each crystal was relaxed beforehand in r²SCAN+rVV10 in VASP. The learned potential PET-MAD ranked its faces and endings, and with D3 chose the arrangement, and but for magnetic metals and some other magnets set the film's thinning and inner displacements and each slab's far face, which DFT holds as they are. r²SCAN+rVV10 in our DFT code (PAW, 480 eV, dipole correction) relaxed up to 6 Å on each side of the interface, and the same atoms of each slab alone, for up to three pairs of endings. The values are those of the pair with the highest work of separation less the cost of its two cuts, which is the potential's. Band edges are those of the unstrained bulk crystals in HSE06, plus any spin–orbit shift, lined up by the atoms' potentials in each slab's middle, and followed to the interface along any field there. The spin–orbit shifts of CsPbF₃ are HSE06's own, on that build. They're how far the whole zone's edges move, against the mean potential, when the coupling is turned on. The spin–orbit shifts of Ca₂ZnN₂ are from r²SCAN in VASP.", "check_against_measurements": {"summary": "The valence offsets were compared with published measurements on 103 pairs, whatever face was measured, and the conduction offsets on 40, many of them derived from measured gaps. They were 0.91 and 0.93 eV off (root mean square). Half of the valence offsets were within 0.38 eV, but 19 missed by over 1 eV, and the worst by 3.9 eV. Sorted afterwards, those with a face that is said to be made neutral by a partly filled plane, or with a warning of a field, did no better than predicting no change, and those with a gap of over 6 eV were about 1.2 eV off. The work and the dipole are unchecked. About a fifth of the library was added after this comparison: most of its magnets, ordered alloys and semimetals, every crystal of over 24 atoms, and those with Pr, Nd or a noble gas.", "properties": {"valence offset": {"bar": "missed, with a mean error in a change of 0.92 eV, against a bar of 0.35 and 1.76 for predicting no change", "least_change_taken_as_resolved": "0.95 eV"}, "conduction offset": {"bar": "missed, with a mean error in a change of 0.70 eV, against a bar of 0.35 and 1.42 for predicting no change", "least_change_taken_as_resolved": "0.95 eV"}}}, "known_limit": "Our DFT code often warns that a k-mesh, which is shifted off Γ, lacks the crystal's symmetry. For 107 bulk crystals with that warning, the HSE06 gaps were within 0.1 eV of VASP's. Its effect on the slabs is untested.", "warnings": ["Nothing tests how far the two crystals would react in time, or whether this interface could be grown. Other faces, endings or oxygen contents can give very different values."], "caution": "Some of these results are doubtful; see the notes after them.", "substrate": {"formula": "Ca2ZnN2", "space_group": "I4/mmm", "lattice_lengths_A": [3.563, 3.563, 12.53], "face": "(001)", "cells_in_the_ending": 1, "outer_planes_before_relaxing": "CaN, Zn at 2.0 Å", "on_the_relaxed_bare_face": "each element's outermost atom lies at a depth of 0.0 Å for Ca, 0.2 Å for N and 2.0 Å for Zn", "hse06_gap_eV": 1.6, "r2scan_rvv10_gap_without_spin_orbit_coupling_eV": 0.94, "spin_orbit_coupling_included": true, "bare_ionisation_energy_eV": 2.53, "bare_electron_affinity_eV": 0.93}, "film": {"formula": "CsPbF3", "space_group": "Pm-3m", "lattice_lengths_A": [4.801, 4.801, 4.801], "face": "(100)", "cells_in_the_ending": 1, "outer_planes_before_relaxing": "PbF₂, CsF at 2.4 Å", "on_the_relaxed_bare_face": "each element's outermost atom lies at a depth of 0.0 Å for Pb, 0.4 Å for F and 2.3 Å for Cs", "note": "The lattice lengths are the unstrained crystal's, and the bare levels the strained film's.", "hse06_gap_eV": 2.59, "r2scan_rvv10_gap_without_spin_orbit_coupling_eV": 3.04, "spin_orbit_coupling_included": true, "bare_ionisation_energy_eV": 4.43, "bare_electron_affinity_eV": 1.84}, "fit": "1 cell of CsPbF₃(100) on 2 of Ca₂ZnN₂(001), with [001] along [1-10], in 25.4 Å² and 60 atoms; the film is strained by +5.0% and +5.0% in the plane and −1.6% along its normal", "values": {"valence_offset_eV": -0.68, "conduction_offset_eV": 0.32, "work_of_separation_J_per_m2": 1.18, "shortest_distance_across_A": 2.21, "interface_dipole_eV": 1.22, "alignment": "straddling (type I), with the lower conduction edge in Ca₂ZnN₂ and the higher valence edge in Ca₂ZnN₂"}, "standard_errors": {}, "definitions": {"valence_offset_eV": "The film's valence edge less the substrate's.", "conduction_offset_eV": "The film's conduction edge less the substrate's.", "work_of_separation_J_per_m2": "The energy to part the interface into two relaxed slabs, with the film still strained.", "shortest_distance_across_A": "The shortest distance between an atom of the substrate and one of the film.", "interface_dipole_eV": "How far joining raises the film's levels against the substrate's, from where a common vacuum level puts them."}, "search": ["the learned potential PET-MAD, with D3's dispersion, relaxed 32 placings of 2 pairs of endings, and has a work of separation of 1.15 J/m² for this one", "Ca₂ZnN₂ ends, before relaxing and in one cell of its face, in CaN, Zn at 2.0 Å", "CsPbF₃ ends, before relaxing and in one cell of its face, in PbF₂, CsF at 2.4 Å"], "other_endings": ["in the same DFT with CsPbF₃ ending in CsF, PbF₂ at 2.4 Å, which ranks 0.56 J/m² behind: valence offset −2.14 eV, conduction offset −1.15 eV, dipole −0.60 eV and work of separation 0.58 J/m², with a bare ionisation energy of 4.07 eV for CsPbF₃ and F–Ca nearest across (its joined cell's furthest atom, of F, moved 1.22 Å; less sure, for a field in a slab, a rearranged joined cell and a slab that may have changed form)"], "bonding": "shortest distance across 2.21 Å (F–Ca, the film's atom first); contacts within 1.17 times their covalent radii and 0.7 Å of both atoms' shortest: F–Ca 7.9 per nm² at 2.21–2.24 Å, Pb–N 3.9 per nm² at 2.40 Å", "structure": {"cell_A": [[3.563, 3.563, 0.0], [-3.563, 3.563, 0.0], [0.0, 0.0, 56.0]], "symbols": "Ca N Zn N Ca Ca N Zn N Ca Ca N Zn N Ca Ca N Zn N Ca Ca N Zn N Ca Ca N Zn N Ca Ca N Zn N Ca Ca N Zn N Ca Cs F Pb F F Cs F Pb F F Cs F Pb F F Cs F Pb F F", "substrate_atoms": 40, "positions_from_the_learned_potential_A": [[0.0, 0.0, 7.11], [1.78, 1.78, 7.35], [1.78, 1.78, 9.18], [-1.78, 5.34, 11.0], [0.0, 7.13, 11.2], [1.78, 1.78, 13.37], [3.56, 3.56, 13.58], [0.0, 0.0, 15.41], [0.0, 0.0, 17.23], [1.78, 1.78, 17.45], [0.0, 0.0, 19.63], [1.78, 1.78, 19.85], [1.78, 1.78, 21.67], [1.78, 1.78, 23.5], [0.0, 0.0, 23.71], [-1.78, 5.35, 25.89], [0.0, 0.0, 25.98], [-3.56, 3.56, 27.79], [0.0, 7.12, 29.58], [-1.78, 5.34, 29.99], [0.0, 3.56, 7.11], [-1.78, 1.78, 7.35], [-1.78, 1.78, 9.18], [-1.78, 1.78, 11.0], [0.0, 3.56, 11.2], [1.78, 5.34, 13.37], [-0.0, 3.56, 13.58], [-0.0, 3.56, 15.41], [0.0, 3.56, 17.23], [-1.78, 1.78, 17.45], [-0.0, 3.56, 19.63], [1.78, 5.34, 19.85], [1.78, 5.34, 21.67], [-1.78, 1.78, 23.5], [0.0, 3.56, 23.71], [-1.78, 1.78, 25.89], [-0.0, 3.57, 26.24], [0.01, 3.57, 28.06], [0.01, 3.57, 29.93], [-1.76, 1.79, 29.97], [-0.16, 6.88, 48.57], [-0.17, 3.33, 48.89], [-0.17, 3.31, 46.62], [-1.91, 5.07, 46.63], [1.6, 5.08, 46.62], [-0.16, 6.88, 44.13], [-0.16, 3.32, 44.13], [-0.16, 3.32, 41.77], [-1.94, 5.1, 41.77], [1.63, 5.1, 41.77], [-0.16, 6.88, 39.41], [-0.16, 3.32, 39.41], [-0.16, 3.32, 37.05], [-1.94, 5.1, 37.05], [1.63, 5.1, 37.05], [-3.5, 3.55, 34.72], [-0.48, 2.98, 34.71], [0.03, 3.59, 32.32], [1.75, 1.76, 32.24], [-1.66, 1.9, 32.19]], "relaxed_positions_A": [[0.0, 0.0, 7.11], [1.78, 1.78, 7.35], [1.78, 1.78, 9.18], [-1.78, 5.34, 11.0], [0.0, 7.13, 11.2], [1.78, 1.78, 13.37], [3.56, 3.56, 13.58], [0.0, 0.0, 15.41], [0.0, 0.0, 17.23], [1.78, 1.78, 17.45], [0.0, 0.0, 19.63], [1.78, 1.78, 19.85], [1.78, 1.78, 21.67], [1.78, 1.78, 23.5], [0.0, 0.0, 23.71], [-1.78, 5.34, 25.9], [0.0, 0.0, 26.0], [-3.56, 3.56, 27.81], [0.01, 7.12, 29.6], [-1.78, 5.34, 30.02], [0.0, 3.56, 7.11], [-1.78, 1.78, 7.35], [-1.78, 1.78, 9.18], [-1.78, 1.78, 11.0], [0.0, 3.56, 11.2], [1.78, 5.34, 13.37], [0.0, 3.56, 13.58], [0.0, 3.56, 15.41], [0.0, 3.56, 17.23], [-1.78, 1.78, 17.45], [0.0, 3.56, 19.63], [1.78, 5.34, 19.85], [1.78, 5.34, 21.67], [-1.78, 1.78, 23.5], [0.0, 3.56, 23.71], [-1.78, 1.78, 25.9], [0.0, 3.56, 26.24], [0.01, 3.56, 28.06], [0.01, 3.57, 29.93], [-1.76, 1.79, 29.99], [-0.16, 6.89, 48.52], [-0.17, 3.34, 48.84], [-0.17, 3.32, 46.56], [-1.91, 5.08, 46.57], [1.6, 5.09, 46.57], [-0.16, 6.89, 44.08], [-0.16, 3.32, 44.08], [-0.16, 3.32, 41.72], [-1.94, 5.1, 41.72], [1.63, 5.1, 41.72], [-0.16, 6.89, 39.35], [-0.16, 3.32, 39.35], [-0.16, 3.32, 36.99], [-1.94, 5.1, 36.99], [1.63, 5.1, 36.99], [-3.52, 3.54, 34.69], [-0.52, 2.95, 34.68], [0.04, 3.59, 32.34], [1.74, 1.76, 32.26], [-1.64, 1.92, 32.2]], "largest_force_eV_per_A": 0.033}, "notes_on_the_results": {"warnings": ["The slab of CsPbF₃ carries a field, by which its levels are put 0.25 eV higher at the interface than in its middle. The values are less sure for that.", "In the slab of CsPbF₃, the elements' potentials have shifted from the bulk's by amounts that differ by 0.51 eV, and their mean places its edges.", "The comparison with measurements had no search of the whole zone, and took every spin–orbit shift from r²SCAN, so it doesn't test how the edges of CsPbF₃ are found here."]}, "run_times": ["structure search with the learned potential PET-MAD and D3 (60 atoms): 124 s on 16 vCPUs (AMD EPYC).", "r²SCAN+rVV10 potentials and edges of a bulk crystal in our DFT code, 2 runs (5 atoms): 5 to 7 s each on 16 vCPUs (AMD EPYC, Intel Xeon).", "HSE06 band edges of a bulk crystal in our DFT code, 2 runs (5 atoms): 5 to 6 s each on 16 vCPUs (AMD EPYC).", "r²SCAN+rVV10 relaxation of a slab in our DFT code, 5 runs (20 to 60 atoms): 20 to 159 s each on 16 vCPUs (AMD EPYC).", "r²SCAN+rVV10 single point of a slab in our DFT code, 5 runs (20 to 60 atoms): 7 to 40 s each on 16 vCPUs (AMD EPYC).", "HSE06 band edges of Ca₂ZnN₂, at listed points and over the zone, in our DFT code (5 atoms): 12 s on 16 vCPUs (AMD EPYC).", "HSE06 band edges of CsPbF₃, at listed points and over the zone, in our DFT code (5 atoms): 9 s on 16 vCPUs (AMD EPYC).", "HSE06 band edges of CsPbF₃ over the zone, without and with spin–orbit coupling, each started from r²SCAN, in our DFT code (5 atoms): 24 s on 16 vCPUs (Intel Xeon)."]}